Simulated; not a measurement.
{"formula": "Pt5GeSb", "space_group": "P4/mmm", "property": "orbital make-up of the electronic states", "method": {"name": "r²SCAN, with Löwdin's projections of the states", "program": "our DFT code", "known_error": "In our tests on 61 crystals, our DFT code and VASP agreed within 0.05 eV on a centre and 1 point on a share nine times in ten, but another choice of orbitals often changes a share by 10 to 60% of itself, and typically moves a centre by 0.1 eV, or by 0.3 for an early metal's d and 0.7 for a metal's p."}, "notes": ["Our DFT code projects the states on free atoms' orbitals, made orthogonal by Löwdin's method, and our own script averages over energy, so counts and shares are approximate.", "A shell's centre is the mean energy of the middle 80% of its filled states, over all its element's atoms, and its marks are the means around their 10% and 90% points. Its count includes its share of the bonds, so a formally empty shell has one too.", "Energies are from the Fermi level, and states are counted down to −12 eV, or −17 for Ge 4s, Ge 4p, Sb 5s and Sb 5p. A shell may have gaps between its marks, so its centre is a mean and needn't be a level. Weight in a distant band can pull a mark far out, and the centre too.", "Densities of states are of both spins, and are converged to about 5%, except beside narrow peaks and in dips. Those at the Fermi level are averaged over about 0.1 eV, so beside a steep edge they take in its tail.", "The rest of the states lies in shells that aren't named, such as most elements' outer s, or in no orbital, as between the atoms. Most metals' empty p shells aren't projected on, so their neighbours' counts and shares take in part of that weight.", "These states are calculated without spin–orbit coupling, which would split Pt 5d and Sb 5p."], "structure": {"cell": {"a": 3.927, "c": 7.691}, "sites": [["Pt", "1a", 0, 0, 0], ["Pt", "4i", 0, 0.5, 0.259], ["Ge", "1c", 0.5, 0.5, 0], ["Sb", "1b", 0, 0, 0.5]], "relaxed_in": "r²SCAN", "starting_structure": "a guess, made by putting other elements into a known structure and scaling its cell"}, "values": {"filled_shells": {"Pt 5d": {"electrons_per_atom": 9.0, "centre_eV": -3.68, "lower_mark_eV": -6.2, "upper_mark_eV": -1.5}, "Ge 4s": {"electrons_per_atom": 1.5, "centre_eV": -9.37, "lower_mark_eV": -11.5, "upper_mark_eV": -1.7}, "Ge 4p": {"electrons_per_atom": 2.7, "centre_eV": -5.43, "lower_mark_eV": -7.7, "upper_mark_eV": -1.4}, "Sb 5s": {"electrons_per_atom": 1.5, "centre_eV": -11.02, "lower_mark_eV": -12.3, "upper_mark_eV": -4.7}, "Sb 5p": {"electrons_per_atom": 3.2, "centre_eV": -5.05, "lower_mark_eV": -7.6, "upper_mark_eV": -1.6}}, "states_at_the_fermi_level_per_eV_per_atom": 0.58, "mean_states_per_eV_per_atom_in_ranges_from_the_fermi_level": {"−1.5 to 0 eV": 0.48, "−0.3 to 0 eV": 0.44, "0 to 0.3 eV": 0.55, "0 to 1.5 eV": 0.48}, "shares_at_the_fermi_level_percent": {"Pt 5d": 58, "Ge 4p": 12, "Ge 4s": 5, "Sb 5s": 4, "Sb 5p": 3, "the rest": 19}, "states_at_the_fermi_level_per_eV_per_atom_of_its_element": {"Pt 5d": 0.47, "Ge 4s": 0.19, "Ge 4p": 0.47, "Sb 5s": 0.16, "Sb 5p": 0.13}}, "ground_state": {"method": "r²SCAN", "program": "our DFT code", "energy_above_hull_meV_per_atom": 108, "magnetic_order": "none"}, "notes_on_the_results": {"notes": ["Within 1.5 eV of the Fermi level the density of states, per eV and atom and averaged over about 0.1 eV, is highest (1.26) at the lower end of that range. Within 1.5 eV of the Fermi level it is lowest (0.23) at −0.40 eV.", "The remaining notes are on the crystal's structure and ground state.", "Another structure of this formula, one built by analogy in space group P4/mmm too but with its atoms arranged differently, lies 53 meV per atom below the crystal."]}, "run_times": {"this_property": ["Our DFT code, r²SCAN single point with density of states (7 atoms, 405 k-points, 2,601-point k-mesh for the density of states): 50 s on 4 vCPUs (Intel Xeon)."]}}